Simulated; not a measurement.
{"material": "P4₂/nmc Nb₄O₅(100) on F-43m CdTe(110)", "family": "metals on semiconductors and insulators", "design": {"substrate": "CdTe", "film": "Nb4O5", "fit": 1}, "method": "One abrupt interface between two stoichiometric slabs in vacuum, at 0 K, with the film strained to the substrate. Indices are on the axes of each space group's standard setting. Each crystal was relaxed beforehand in r²SCAN+rVV10 in VASP. The learned potential PET-MAD ranked its faces and endings, and with D3 chose the arrangement, and but for magnetic metals and some other magnets set the film's thinning and inner displacements and each slab's far face, which DFT holds as they are. r²SCAN+rVV10 in our DFT code (PAW, 480 eV, dipole correction) relaxed up to 6 Å on each side of the interface, and the same atoms of each slab alone, for up to three pairs of endings. The values are those of the pair with the highest work of separation less the cost of its two cuts, which is the potential's less what the bare slabs gain in DFT. Band edges are those of the unstrained bulk crystals in HSE06, plus any spin–orbit shift from r²SCAN in VASP, lined up by the atoms' potentials in each slab's middle, and followed to the interface along any field there.", "check_against_measurements": {"summary": "The barriers were compared with published measurements on 249 pairs, whatever face was measured and with a pair's two barriers related by its measured gap, and were 0.45 eV off for electrons and 0.53 for holes (root mean square), with the largest misses on wide gaps. Their differences between two substrates under one metal beat predicting none, though for electrons only narrowly without the gaps of over 5 eV, but those between two metals on one substrate didn't: they were 0.44 eV off against 0.38, though 70% of those measured at 0.2 eV or more had the right sign. The works were compared with those of 62 pairs, mostly from liquid drops on ceramics or glass and then raised by 28% (the median by which the solid metals' calculated surface energies exceed their liquids' measured surface tensions), and were 0.76 J/m² too high on average, most of all on nitrides, SiC and diamond, and their differences were worse than predicting none (1.04 against 0.54 J/m²). The dipole is unchecked. Where two metals' barriers were calculated to differ by 0.65 eV or more, the measured difference was typically a third of that, so a ranking of metals is the calculation's, and may not hold in real contacts. The 25 electron barriers that were calculated at 0.6 eV or less, with 1.5 eV or more for holes, were 0.5 eV too low on average. About a fifth of the library was added after this comparison: most of its magnets, ordered alloys and semimetals, every crystal of over 24 atoms, and those with Pr, Nd or a noble gas. Eleven electron barriers with those metals, seven of them Cr's, were then 0.77 eV off, or 0.43 without Cr on BN, which was 2.2 eV too low. Three more were stopped unfinished.", "properties": {"electron barrier": {"bar": "missed, with an error in a change of substrate of 0.63 eV, against a bar of 0.40 and 1.31 for predicting no change", "least_change_taken_as_resolved": "0.65 eV"}, "hole barrier": {"bar": "missed, with an error in a change of substrate of 0.80 eV, against a bar of 0.40 and 1.71 for predicting no change", "least_change_taken_as_resolved": "0.8 eV"}}, "failed": {"a barrier's change between two metals on one substrate": "an error of 0.44 eV, against a bar of 0.40 and 0.38 for predicting no change", "work of separation": "an error in a change of 1.04 J/m², against a bar of 0.45 and 0.54 for predicting no change"}}, "known_limit": "Against measurements of liquid metals on crystals with a gap, this method's works of separation did worse than predicting no change. They are those of ideal, clean faces, and can be many times the measured ones, above all on diamond, SiC and nitrides. Our DFT code often warns that a k-mesh, which is shifted off Γ, lacks the crystal's symmetry. For 107 bulk crystals with that warning, the HSE06 gaps were within 0.1 eV of VASP's. Its effect on the slabs is untested.", "warnings": ["Nothing tests how far the two crystals would react in time, or whether this interface could be grown. Other faces, endings or oxygen contents can give very different values."], "caution": "Some of these results are doubtful; see the notes after them.", "substrate": {"formula": "CdTe", "space_group": "F-43m", "lattice_lengths_A": [6.527, 6.527, 6.527], "face": "(110)", "cells_in_the_ending": 1, "outer_planes_before_relaxing": "CdTe, CdTe at 2.3 Å", "on_the_relaxed_bare_face": "each element's outermost atom lies at a depth of 0.0 Å for Te and 0.8 Å for Cd", "hse06_gap_eV": 1.29, "r2scan_rvv10_gap_without_spin_orbit_coupling_eV": 1.17, "spin_orbit_coupling_included": true, "bare_ionisation_energy_eV": 5.45, "bare_electron_affinity_eV": 4.16}, "film": {"formula": "Nb4O5", "space_group": "P4_2/nmc", "lattice_lengths_A": [6.645, 6.645, 4.8], "face": "(100)", "cells_in_the_ending": 1, "outer_planes_before_relaxing": "Nb₂O, NbO₂ at 1.4 Å, NbO₂ at 1.9 Å", "on_the_relaxed_bare_face": "each element's outermost atom lies at a depth of 0.0 Å for O and 1.2 Å for Nb", "note": "The lattice lengths are the unstrained crystal's, and the bare levels the strained film's.", "bare_work_function_eV": 4.36}, "fit": "1 cell of Nb₄O₅(100) on 1 of CdTe(110), with [001] along [1-10], in 30.1 Å² and 56 atoms; the film is strained by −1.8% and −3.9% in the plane and +2.9% along its normal", "values": {"electron_barrier_eV": -0.11, "hole_barrier_eV": 1.4, "work_of_separation_J_per_m2": 1.26, "shortest_distance_across_A": 2.82, "interface_dipole_eV": 0.31}, "standard_errors": {"electron_barrier_eV": 0.2, "hole_barrier_eV": 0.2, "interface_dipole_eV": 0.2}, "definitions": {"electron_barrier_eV": "The substrate's conduction edge less the Fermi level.", "hole_barrier_eV": "The Fermi level less the substrate's valence edge.", "work_of_separation_J_per_m2": "The energy to part the interface into two relaxed slabs, with the film still strained.", "shortest_distance_across_A": "The shortest distance between an atom of the substrate and one of the film.", "interface_dipole_eV": "How far joining raises the film's levels against the substrate's, from where a common vacuum level puts them.", "standard_errors": "Rough allowances for tied endings, a field in a slab, charge in r²SCAN's bands or a semimetal's gap on the k-mesh. They aren't statistical, and leave out the method's own error."}, "search": ["the learned potential PET-MAD, with D3's dispersion, relaxed 30 placings of 3 pairs of endings, and has a work of separation of 1.59 J/m² for this one", "CdTe ends, before relaxing and in one cell of its face, in CdTe, CdTe at 2.3 Å", "Nb₄O₅ ends, before relaxing and in one cell of its face, in Nb₂O, NbO₂ at 1.4 Å, NbO₂ at 1.9 Å"], "other_endings": ["in the same DFT with Nb₄O₅ ending in NbO₂, Nb₂O at 1.4 Å, NbO₂ at 2.8 Å, which ranks 0.37 J/m² behind: electron barrier 0.34 eV, hole barrier 0.95 eV, dipole −0.44 eV and work of separation 0.91 J/m², with a bare work function of 4.06 eV for Nb₄O₅ and O–Cd nearest across (its joined cell's furthest atom, of O, moved 0.36 Å)", "in the same DFT with Nb₄O₅ ending in NbO₂, NbO₂ at 0.6 Å, Nb₂O at 2.0 Å, which ranks 0.54 J/m² behind: electron barrier −0.26 eV, hole barrier 1.56 eV, dipole −0.78 eV and work of separation 0.77 J/m², with a bare work function of 3.11 eV for Nb₄O₅ and O–Cd nearest across (its joined cell's furthest atom, of Nb, moved 0.29 Å; less sure, for charge in r²SCAN's own bands and a negative barrier)"], "bonding": "shortest distance across 2.82 Å (Nb–Te, the film's atom first); contacts within 1.17 times their covalent radii and 0.7 Å of both atoms' shortest: Nb–Te 16.6 per nm² at 2.82–3.12 Å, Nb–Cd 6.6 per nm² at 2.86–3.52 Å", "structure": {"cell_A": [[4.615, 0.0, 0.0], [0.0, 6.527, 0.0], [0.0, 0.0, 50.4]], "symbols": "Cd Te Cd Te Cd Te Cd Te Cd Te Cd Te Cd Te Cd Te Cd Te Cd Te Nb O O O O Nb Nb Nb O Nb O O O O Nb Nb Nb O Nb O O O O Nb Nb Nb O Nb O O O O Nb Nb Nb O", "substrate_atoms": 20, "positions_from_the_learned_potential_A": [[2.3, 3.73, 8.31], [4.61, 5.04, 7.51], [4.61, 6.46, 9.93], [2.3, 1.58, 10.06], [2.31, 3.26, 12.32], [0.0, 4.9, 12.32], [0.0, 6.53, 14.63], [2.31, 1.63, 14.63], [2.31, 3.26, 16.93], [0.0, 4.9, 16.93], [0.0, 0.0, 19.24], [2.31, 1.63, 19.24], [2.31, 3.26, 21.55], [0.0, 4.9, 21.55], [0.0, 0.0, 23.86], [2.31, 1.63, 23.86], [2.39, 3.31, 26.09], [0.07, 4.91, 26.14], [4.35, 0.38, 28.16], [2.33, 3.16, 29.22], [2.23, 3.12, 42.56], [3.07, 4.87, 42.89], [3.07, 1.36, 42.89], [0.79, 4.46, 42.29], [0.79, 1.77, 42.3], [1.77, 6.38, 42.2], [4.07, 1.19, 40.93], [4.07, 5.04, 40.93], [3.03, 3.11, 40.83], [1.74, 6.38, 39.54], [0.79, 4.51, 39.44], [0.79, 1.72, 39.44], [3.12, 4.99, 38.94], [3.12, 1.24, 38.94], [2.16, 3.12, 38.8], [4.48, 1.76, 37.48], [4.48, 4.48, 37.48], [0.86, 6.38, 37.48], [2.18, 3.12, 36.1], [3.12, 5.0, 36.03], [3.12, 1.23, 36.03], [0.78, 4.5, 35.54], [0.78, 1.74, 35.53], [1.72, 6.38, 35.47], [4.04, 1.21, 34.06], [4.04, 5.03, 34.08], [3.0, 3.11, 34.01], [1.79, 6.37, 32.72], [0.84, 4.48, 32.71], [0.85, 1.72, 32.69], [3.18, 4.98, 32.06], [3.17, 1.23, 32.02], [2.21, 3.1, 32.01], [0.02, 1.74, 30.67], [0.06, 4.48, 30.75], [0.84, 6.34, 30.81]], "relaxed_positions_A": [[2.3, 3.73, 8.31], [4.61, 5.04, 7.51], [4.61, 6.46, 9.93], [2.3, 1.58, 10.06], [2.31, 3.26, 12.32], [0.0, 4.9, 12.32], [0.0, 6.53, 14.63], [2.31, 1.63, 14.63], [2.31, 3.26, 16.93], [0.0, 4.9, 16.93], [0.0, 0.0, 19.24], [2.31, 1.63, 19.24], [2.31, 3.26, 21.55], [0.0, 4.9, 21.55], [0.0, 0.0, 23.86], [2.31, 1.63, 23.86], [2.39, 3.29, 26.16], [0.07, 4.9, 26.11], [4.35, 0.37, 28.17], [2.32, 3.23, 29.18], [2.21, 3.11, 42.54], [3.05, 4.86, 42.87], [3.05, 1.35, 42.87], [0.77, 4.44, 42.27], [0.77, 1.76, 42.28], [1.75, 6.37, 42.19], [4.05, 1.18, 40.91], [4.05, 5.03, 40.91], [3.02, 3.1, 40.81], [1.72, 6.37, 39.52], [0.77, 4.5, 39.42], [0.77, 1.71, 39.42], [3.11, 4.98, 38.93], [3.11, 1.23, 38.92], [2.15, 3.11, 38.78], [4.47, 1.75, 37.46], [4.47, 4.46, 37.47], [0.84, 6.37, 37.47], [2.17, 3.1, 36.09], [3.11, 4.99, 36.01], [3.11, 1.22, 36.01], [0.77, 4.49, 35.51], [0.77, 1.72, 35.51], [1.72, 6.37, 35.44], [4.04, 1.19, 34.05], [4.04, 5.02, 34.05], [2.99, 3.1, 34.0], [1.78, 6.36, 32.67], [0.82, 4.46, 32.67], [0.83, 1.72, 32.66], [3.16, 4.99, 32.05], [3.15, 1.21, 32.02], [2.22, 3.1, 32.0], [0.01, 1.76, 30.66], [0.06, 4.48, 30.71], [0.87, 6.36, 30.8]], "largest_force_eV_per_A": 0.031}, "notes_on_the_results": {"warnings": ["The Fermi level has reached r²SCAN's own conduction band, whose carriers hold it back, so the barriers are less sure. The edges are read just behind the relaxed atoms.", "A negative barrier's size isn't reliable, since the edges were corrected after the charge had settled, and the k-mesh misses the band's extremum. It means that there is little or no barrier, and that the other is about the gap.", "The joined cell has rearranged, moving an atom of Te in CdTe by 1.7 Å, and another search could end elsewhere.", "Alone, the slab of Nb₄O₅ has rearranged, moving an atom of O by 1.4 Å. Its bare levels are that slab's, and the work is measured against it."]}, "run_times": ["structure search with the learned potential PET-MAD and D3 (56 atoms): 153 s on 16 vCPUs (AMD EPYC).", "r²SCAN+rVV10 potentials and edges of a bulk crystal in our DFT code (2 atoms): 4 s on 16 vCPUs (AMD EPYC).", "HSE06 band edges of a bulk crystal in our DFT code (2 atoms): 9 s on 16 vCPUs (AMD EPYC).", "r²SCAN+rVV10 relaxation of a slab in our DFT code, 7 runs (20 to 56 atoms): 32 to 263 s each on 16 vCPUs (AMD EPYC, Intel Xeon).", "r²SCAN+rVV10 single point of a slab in our DFT code, 7 runs (20 to 56 atoms): 34 to 206 s each on 16 vCPUs (AMD EPYC)."]}